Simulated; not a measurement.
{"formula": "Ra2PaF11", "space_group": "Ibam", "property": "Bader charges", "method": {"name": "r²SCAN, with Bader's analysis of the density", "program": "our DFT code", "known_error": "In our tests on over 100 crystals, our DFT code's and VASP's mean charges of an element differed by 0.01 e in the median, and by about 0.3 e at most, in perchlorates, where our DFT code's match a calculation with all the electrons."}, "notes": ["Sites are numbered by element in the order of the structure's list, and are given only where an element's atoms differ by 0.05 e or more.", "A Bader charge is not an oxidation state: in a salt it's usually smaller, and in an alloy it also counts how the atoms share the space.", "Our own script averages the atoms' charges, and gives any maximum of the density on a bond between two like atoms of a non-metal or metalloid to those atoms.", "The values leave out spin–orbit coupling.", "The remaining notes are on the crystal's structure and ground state.", "Nearly all the compounds of Ra from which the hull is built are copies of like elements' compounds, so a missing competing phase is likelier than usual.", "Few compounds of Pa have been made, so a missing competing phase is likelier than usual.", "DFT overbinds the F₃⁻ ion. In our test of the free ion, F⁻ and F₂ bind by 1.03 eV in CCSD(T), but by 1.76 in r²SCAN and 1.24 in HSE06. So a crystal that holds it can seem more stable than it is, by about that difference for each ion. In our tests on three salts of Br₃⁻ and I₃⁻, which are measured from the solid halogens, r²SCAN and HSE06 differed by under 0.1 eV, against 0.6 to 0.7 for those of F₃⁻.", "Where empty 5f levels set the gap, that in r²SCAN can be far narrower than a hybrid functional's, and we haven't tested it against measurement.", "With spin–orbit coupling a gap in r²SCAN is usually too narrow, so it needn't be nearer the real one than the gap without."], "caution": "The crystal's structure or ground state is in some doubt; see the notes after the results.", "structure": {"cell": {"a": 9.405, "b": 11.039, "c": 10.881}, "sites": [["Ra", "8j", 0.3085, 0.2321, 0], ["Pa", "4a", 0, 0, 0.25], ["F", "4d", 0.5, 0, 0], ["F", "8j", -0.0719, 0.6393, 0], ["F", "16k", 0.0747, 0.1579, 0.1395], ["F", "16k", 0.1794, 0.0641, 0.3607]], "relaxed_in": "r²SCAN", "starting_structure": "a guess, made by putting other elements into another crystal's structure, with its cell estimated from like compounds, by learned potentials and a fit to DFT's volumes"}, "values": {"mean_charges_e": {"Ra": 1.82, "Pa": 3.31, "F": -0.63}, "charges_of_unlike_sites_e": {"F1": -0.08, "F2": -0.43, "F3": -0.76, "F4": -0.74}, "mean_basin_volumes_Å3": {"Ra": 30.1, "Pa": 14.3, "F": 15.5}}, "ground_state": {"method": "r²SCAN", "program": "our DFT code", "energy_above_hull_meV_per_atom": 1, "magnetic_order": "none"}, "notes_on_the_results": {"notes": ["The basins leave out 13% of the cell, where the density is under 0.001 electrons per bohr³.", "The remaining notes are on the crystal's structure and ground state.", "The crystal's relaxation moved far from the starting structure."]}, "run_times": {"this_property": ["Our DFT code, r²SCAN single point with Bader charges (28 atoms, 72 k-points): 23 s on 16 vCPUs (Intel Xeon)."]}}